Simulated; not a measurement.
{"series": "The 180° wall on (100), in bulk PbTiO₃ that is strained across its polar axis", "what_changes": "the biaxial strain", "about": "These values are gathered from the members' own records, and the series may have further members that aren't given here. A pair of members is compared in the methods that have both. The methods disagree on it if two put it in opposite orders, each by more than any stated margin, and it's otherwise too close to tell if one is within that margin. Signs are counted likewise. A percentage is null where the mean size is within the margin. Agreement between methods doesn't show that they're right.", "quantities": [{"quantity": "the wall's energy, in mJ/m²", "methods_and_checks": ["Plane-wave PAW DFT at 0 K in the DFT code. r²SCAN+rVV10, r²SCAN and PBEsol each have their own structures, and the LDA and HSE06 are single points on the first's. No directly measured wall energy was found to check these against."], "members": [{"member": "−2%", "r²SCAN+rVV10": 327.2, "r²SCAN": 364.0, "PBEsol": 318.3, "LDA": 313.7, "HSE06": 336.2}, {"member": "−1%", "note": "In r²SCAN: Even in the middles of the domains, atoms lie up to 0.05 Å from the perfect crystal's places, so the two walls may feel each other.", "r²SCAN+rVV10": 279.1, "r²SCAN": 332.0, "PBEsol": 280.5, "LDA": 276.8, "HSE06": 294.7}, {"member": "0%", "r²SCAN+rVV10": 221.6, "r²SCAN": 309.0, "PBEsol": 231.9, "LDA": 230.1, "HSE06": 243.6}, {"member": "+1%", "r²SCAN+rVV10": 165.6, "r²SCAN": 277.1, "PBEsol": 172.7, "LDA": 172.2, "HSE06": 188.4}, {"member": "+2%", "note": "In r²SCAN+rVV10: Another start fell lower, by changing the domains themselves. Even in the middles of the domains, atoms lie up to 0.09 Å from the perfect crystal's places, so the two walls may feel each other. In r²SCAN: Even in the middles of the domains, atoms lie up to 0.06 Å from the perfect crystal's places, so the two walls may feel each other.", "r²SCAN+rVV10": 107.1, "r²SCAN": 232.1, "PBEsol": 116.5, "LDA": 108.8, "HSE06": 125.4}], "agreement": {"margin": 2.0, "all methods": {"on_each_member's_sign": {"agree": 5, "disagree": 0}, "on_each_pair's_order": {"agree": 10, "disagree": 0}}, "r²SCAN against r²SCAN+rVV10": {"on_each_member's_sign": {"agree": 5, "disagree": 0}, "on_each_pair's_order": {"agree": 10, "disagree": 0}, "mean_difference": 82.7, "mean_absolute_difference_as_percent_of_the_mean_size": 37.6, "mean_absolute_difference_in_changes_between_members_as_percent_of_their_mean_size": 42.4}, "PBEsol against r²SCAN+rVV10": {"on_each_member's_sign": {"agree": 5, "disagree": 0}, "on_each_pair's_order": {"agree": 10, "disagree": 0}, "mean_difference": 3.86, "mean_absolute_difference_as_percent_of_the_mean_size": 3.4, "mean_absolute_difference_in_changes_between_members_as_percent_of_their_mean_size": 8.4}, "LDA against r²SCAN+rVV10": {"on_each_member's_sign": {"agree": 5, "disagree": 0}, "on_each_pair's_order": {"agree": 10, "disagree": 0}, "mean_difference": 0.2, "mean_absolute_difference_as_percent_of_the_mean_size": 3.0, "mean_absolute_difference_in_changes_between_members_as_percent_of_their_mean_size": 9.6}, "HSE06 against r²SCAN+rVV10": {"on_each_member's_sign": {"agree": 5, "disagree": 0}, "on_each_pair's_order": {"agree": 10, "disagree": 0}, "mean_difference": 17.5, "mean_absolute_difference_as_percent_of_the_mean_size": 8.0, "mean_absolute_difference_in_changes_between_members_as_percent_of_their_mean_size": 6.1}}}, {"quantity": "the barrier to one step of the whole wall, in mJ/m²", "methods_and_checks": ["Plane-wave PAW DFT at 0 K in the DFT code. r²SCAN+rVV10, r²SCAN and PBEsol each have their own structures, and the LDA and HSE06 are single points on the first's. These barriers are for a periodic cell, and none has been checked against a measurement. In AlN eight defects' effects on one changed by 100% of their mean size, on average, in a cell of twice the area."], "members": [{"member": "−2%", "r²SCAN+rVV10": 396.3, "r²SCAN": 704.9, "PBEsol": 505.1, "LDA": 429.9, "HSE06": 461.7}, {"member": "−1%", "note": "In r²SCAN: Even in the middles of the domains, atoms lie up to 0.05 Å from the perfect crystal's places, so the two walls may feel each other. In r²SCAN: The band didn't converge, so no barrier that rests on it is given.", "r²SCAN+rVV10": 253.9, "PBEsol": 352.6, "LDA": 280.9, "HSE06": 308.9}, {"member": "0%", "r²SCAN+rVV10": 137.0, "r²SCAN": 444.1, "PBEsol": 192.4, "LDA": 150.9, "HSE06": 169.6}, {"member": "+1%", "r²SCAN+rVV10": 71.5, "r²SCAN": 291.0, "PBEsol": 94.0, "LDA": 82.7, "HSE06": 90.4}, {"member": "+2%", "note": "In r²SCAN+rVV10: Another start fell lower, by changing the domains themselves. Even in the middles of the domains, atoms lie up to 0.09 Å from the perfect crystal's places, so the two walls may feel each other. In r²SCAN: Even in the middles of the domains, atoms lie up to 0.06 Å from the perfect crystal's places, so the two walls may feel each other. In r²SCAN+rVV10: The band didn't fully converge, and the largest force at its top is 0.01 eV/Å. The band passes a form that lies at least 159 meV below both its ends (86% of its height), which the values leave out. With so deep a dip, the band is given no barrier. In PBEsol: The band passes a form that lies at least 20 meV below both its ends (100% of its height), which the values leave out. With so deep a dip, the band is given no barrier.", "r²SCAN": 162.3}], "agreement": {"margin": 2.0, "all methods": {"on_each_member's_sign": {"agree": 4, "disagree": 0}, "on_each_pair's_order": {"agree": 6, "disagree": 0}}, "r²SCAN against r²SCAN+rVV10": {"on_each_member's_sign": {"agree": 3, "disagree": 0}, "on_each_pair's_order": {"agree": 3, "disagree": 0}, "mean_difference": 278.0, "mean_absolute_difference_as_percent_of_the_mean_size": 138.1, "mean_absolute_difference_in_changes_between_members_as_percent_of_their_mean_size": 27.4}, "PBEsol against r²SCAN+rVV10": {"on_each_member's_sign": {"agree": 4, "disagree": 0}, "on_each_pair's_order": {"agree": 6, "disagree": 0}, "mean_difference": 71.4, "mean_absolute_difference_as_percent_of_the_mean_size": 33.2, "mean_absolute_difference_in_changes_between_members_as_percent_of_their_mean_size": 27.7}, "LDA against r²SCAN+rVV10": {"on_each_member's_sign": {"agree": 4, "disagree": 0}, "on_each_pair's_order": {"agree": 6, "disagree": 0}, "mean_difference": 21.4, "mean_absolute_difference_as_percent_of_the_mean_size": 10.0, "mean_absolute_difference_in_changes_between_members_as_percent_of_their_mean_size": 7.4}, "HSE06 against r²SCAN+rVV10": {"on_each_member's_sign": {"agree": 4, "disagree": 0}, "on_each_pair's_order": {"agree": 6, "disagree": 0}, "mean_difference": 43.0, "mean_absolute_difference_as_percent_of_the_mean_size": 20.0, "mean_absolute_difference_in_changes_between_members_as_percent_of_their_mean_size": 14.8}}}]}